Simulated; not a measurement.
{"material": "Fm-3m Li₂O(111) on P-3m1 GeSb₄Te₇(0001)", "family": "junctions of semiconductors and insulators", "design": {"substrate": "GeSb4Te7", "film": "Li2O", "fit": 1}, "method": "Our DFT code. r²SCAN+rVV10 with PAW at 480 eV and a dipole correction, on two stoichiometric slabs that meet at one interface, in vacuum. A metal's slab is about 12 Å thick, and another's about 18 to 22 Å, or less in the densest crystals. The learned potential PET-MAD, with D3, thins the strained film, relaxes each slab's far face, and searches the placings of a few stored endings. It moves a magnetic metal, and some other magnets, only as a whole, and those thin as a usual metal does. For up to three pairs of endings, DFT then relaxes up to 6 Å on each side of the interface, with the rest of the film rigid, and the same atoms of each slab alone. The values are those of the pair with the highest work of separation less the cost of its two cuts, which is the potential's less what the bare slabs gain in DFT. Band edges are the unstrained bulk crystals' in HSE06, plus spin–orbit shifts from r²SCAN in VASP where an element is as heavy as Cu (in a magnet, only with Se, Br, Te or I). They are lined up by the atoms' potentials in each slab's middle, and followed to the interface along any field there. Where a metal's carriers enter r²SCAN's own bands, they are read just behind the relaxed atoms. The crystals were relaxed once beforehand in VASP's r²SCAN+rVV10, and PET-MAD ranked their faces.", "check_against_measurements": {"summary": "The valence offsets were compared with published measurements on 103 pairs, whatever face was measured, and the conduction offsets on 40, many of them derived from measured gaps. They were 0.91 and 0.93 eV off (root mean square). Half of the valence offsets were within 0.38 eV, but 19 missed by over 1 eV, and the worst by 3.9 eV. Sorted afterwards, those with a face that is said to be made neutral by a partly filled plane, or with a warning of a field, did no better than predicting no change, and those with a gap of over 6 eV were about 1.2 eV off. The work and the dipole are unchecked. About a fifth of the library was added after this comparison: most of its magnets, ordered alloys and semimetals, every crystal of over 24 atoms, and those with Pr, Nd or a noble gas.", "properties": {"valence offset": {"bar": "missed, with a mean error in a change of 0.92 eV, against a bar of 0.35 and 1.76 for predicting no change", "least_change_taken_as_resolved": "0.95 eV"}, "conduction offset": {"bar": "missed, with a mean error in a change of 0.70 eV, against a bar of 0.35 and 1.42 for predicting no change", "least_change_taken_as_resolved": "0.95 eV"}}}, "known_limit": "Our DFT code often warns that a k-mesh, which is shifted off Γ, lacks the crystal's symmetry. For 107 bulk crystals with that warning, the HSE06 gaps were within 0.1 eV of VASP's. Its effect on the slabs is untested.", "no_result": "The band edges of bulk GeSb₄Te₇ couldn't be calculated, so no DFT was run on the interface. The electrons did not reach self-consistency.", "run_times": ["r²SCAN+rVV10 potentials and edges of a bulk crystal in our DFT code, 2 runs (3 to 12 atoms): 4 to 17 s each on 16 vCPUs (AMD EPYC).", "HSE06 band edges of a bulk crystal in our DFT code, 2 runs (3 to 12 atoms): 4 to 36 s each on 16 vCPUs (AMD EPYC).", "a step, with no result: 393 s on 16 vCPUs (AMD EPYC).", "structure search with the learned potential PET-MAD and D3 (195 atoms): 291 s on 16 vCPUs (AMD EPYC)."]}